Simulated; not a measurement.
{"formula": "Ti2(PO4)2(SeO4)", "space_group": "Cc", "property": "elastic stiffness", "method": {"name": "r²SCAN, from the stresses under small strains with the atoms relaxed, at 0 K", "program": "dft", "known_error": "In our tests of r²SCAN on semiconductors and insulators without moments, the bulk modulus was typically 6% from the measured one (167 crystals), and the shear modulus 4%, mostly too high (57)."}, "notes": ["The remaining notes are on the crystal's structure and ground state.", "In a wide-gap oxide of Ti, V, Nb, Ta, Mo or W, the gap in r²SCAN is typically 0 to 15% below the measured edge of absorption, by our tests."], "caution": "Some of these results are doubtful; see the notes after them.", "structure": {"cell": {"a": 14.808, "b": 8.633, "c": 8.859, "beta": 123.96}, "sites": [["Ti", "4a", 0, 0.2298, 0], ["Ti", "4a", 0.2181, 0.2551, 0.6437], ["P", "4a", 0.1133, 0.0237, 0.8265], ["P", "4a", 0.2492, 0.396, 0.3278], ["Se", "4a", 0.4589, 0.0944, 0.8023], ["O", "4a", 0.0258, 0.0764, 0.167], ["O", "4a", 0.05, 0.1217, 0.8828], ["O", "4a", 0.0668, 0.3181, 0.4673], ["O", "4a", 0.1441, 0.3203, 0.1735], ["O", "4a", 0.1674, 0.1298, 0.7629], ["O", "4a", 0.1955, 0.0779, 0.484], ["O", "4a", 0.2425, 0.4279, 0.7924], ["O", "4a", 0.2624, 0.3711, 0.5114], ["O", "4a", 0.3496, 0.3319, 0.3394], ["O", "4a", 0.3629, 0.1695, 0.8191], ["O", "4a", 0.4382, 0.123, 0.6037], ["O", "4a", 0.4653, 0.0925, 0.3263]], "relaxed_in": "r²SCAN", "starting_structure": "a guess, made by putting other elements into another crystal's structure, and relaxing or resizing it with learned potentials"}, "values": {"bulk_modulus_GPa": null, "shear_modulus_GPa": null, "young_modulus_GPa": null, "poisson_ratio": null, "elastically_stable": null, "elastic_constants_GPa": null, "density_g_per_cm3": 3.03}, "ground_state": {"method": "r²SCAN", "program": "dft", "energy_above_hull_meV_per_atom": 0, "magnetic_order": "none"}, "notes_on_the_results": {"notes": ["A strain of about 1% moves atoms by up to 0.47 Å, too far for the stresses to be taken as linear in it, so there are no reliable elastic constants. The crystal is very soft along that motion, or unstable. Atoms of the site O11, counting that element's sites in the structure's order, move furthest, one of them roughly along [101], under the strain ε₅ = +1.5%, ε₆ = −1.5% (x along a and y in the plane of a and b).", "A linear fit to the stresses all the same gives, in GPa, C₁₁ = 122, C₁₂ = 25.9, C₁₃ = 34.3, C₂₂ = 113, C₂₃ = 53.2, C₃₃ = 60.4, C₄₄ = 41.7, C₅₅ = 48.2, C₆₆ = 48.8, C₁₅ = 4.4, C₂₅ = −7.2, C₃₅ = −14.6, C₄₆ = −2.1 (atoms relaxed under strains of about 1%, x along a and y in the plane of a and b). Hill's mean of those gives a bulk modulus of 54.8 GPa and a shear modulus of 34.0 GPa. These numbers may be far off, and don't count as results."]}, "run_times": {"this_property": ["r²SCAN relaxation in a fixed cell for the elastic constants, 8 runs (34 atoms, 48 k-points): from 48 s (6 steps) to 2.6 min (11 steps) on 16 vCPUs (AMD EPYC), summing to 13 min."]}}